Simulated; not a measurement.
{"material": "P-3m1 SbTe(0001) on P4₁2₁2 TeO₂(101)", "family": "junctions of semiconductors and insulators", "design": {"substrate": "TeO2", "film": "SbTe", "fit": 1}, "method": "Our DFT code. r²SCAN+rVV10 with PAW at 480 eV and a dipole correction, on two stoichiometric slabs that meet at one interface, in vacuum. A metal's slab is about 12 Å thick, and another's about 18 to 22 Å, or less in the densest crystals. The learned potential PET-MAD, with D3, thins the strained film, relaxes each slab's far face, and searches the placings of a few stored endings. It moves a magnetic metal, and some other magnets, only as a whole, and those thin as a usual metal does. For up to three pairs of endings, DFT then relaxes up to 6 Å on each side of the interface, with the rest of the film rigid, and the same atoms of each slab alone. The values are those of the pair with the highest work of separation less the cost of its two cuts, which is the potential's less what the bare slabs gain in DFT. Band edges are the unstrained bulk crystals' in HSE06, plus spin–orbit shifts from r²SCAN in VASP where an element is as heavy as Cu (in a magnet, only with Se, Br, Te or I). They are lined up by the atoms' potentials in each slab's middle, and followed to the interface along any field there. Where a metal's carriers enter r²SCAN's own bands, they are read just behind the relaxed atoms. The crystals were relaxed once beforehand in VASP's r²SCAN+rVV10, and PET-MAD ranked their faces.", "check_against_measurements": {"summary": "The valence offsets were compared with published measurements on 103 pairs, whatever face was measured, and the conduction offsets on 40, many of them derived from measured gaps. They were 0.91 and 0.93 eV off (root mean square). Half of the valence offsets were within 0.38 eV, but 19 missed by over 1 eV, and the worst by 3.9 eV. Sorted afterwards, those with a face that is said to be made neutral by a partly filled plane, or with a warning of a field, did no better than predicting no change, and those with a gap of over 6 eV were about 1.2 eV off. The work and the dipole are unchecked. About a fifth of the library was added after this comparison: most of its magnets, ordered alloys and semimetals, every crystal of over 24 atoms, and those with Pr, Nd or a noble gas.", "properties": {"valence offset": {"bar": "missed, with a mean error in a change of 0.92 eV, against a bar of 0.35 and 1.76 for predicting no change", "least_change_taken_as_resolved": "0.95 eV"}, "conduction offset": {"bar": "missed, with a mean error in a change of 0.70 eV, against a bar of 0.35 and 1.42 for predicting no change", "least_change_taken_as_resolved": "0.95 eV"}}}, "no_result": "The band edges of bulk SbTe couldn't be calculated, so no DFT was run on the interface. The electrons did not reach self-consistency.", "run_times": ["structure search with the learned potential PET-MAD and D3 (276 atoms): 765 s on 16 vCPUs (AMD EPYC).", "r²SCAN+rVV10 potentials and edges of a bulk crystal in our DFT code, 2 runs (12 atoms): 5 to 6 s each on 16 vCPUs (AMD EPYC).", "HSE06 band edges of a bulk crystal in our DFT code, 2 runs (12 atoms): 10 to 38 s each on 16 vCPUs (AMD EPYC)."]}